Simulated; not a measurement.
{"formula": "Ti5Si2P2", "space_group": "Cmce", "property": "orbital make-up of the electronic states", "method": {"name": "r²SCAN, with Löwdin's projections of the states", "program": "our DFT code", "known_error": "In our tests on 61 crystals, our DFT code and VASP agreed within 0.05 eV on a centre and 1 point on a share nine times in ten, but another choice of orbitals often changes a share by 10 to 60% of itself, and typically moves a centre by 0.1 eV, or by 0.3 for an early metal's d and 0.7 for a metal's p."}, "notes": ["Our DFT code projects the states on free atoms' orbitals, made orthogonal by Löwdin's method, and our own script averages over energy, so counts and shares are approximate.", "A shell's centre is the mean energy of the middle 80% of its filled states, over all its element's atoms, and its marks are the means around their 10% and 90% points. Its count includes its share of the bonds, so a formally empty shell has one too.", "Energies are from the Fermi level, and states are counted down to −17 eV. A shell may have gaps between its marks, so its centre is a mean and needn't be a level. Weight in a distant band can pull a mark far out, and the centre too.", "Densities of states are of both spins, and are converged to about 5%, except beside narrow peaks and in dips. Those at the Fermi level are averaged over about 0.1 eV, so beside a steep edge they take in its tail.", "The rest of the states lies in shells that aren't named, such as most elements' outer s, or in no orbital, as between the atoms. Most metals' empty p shells aren't projected on, so their neighbours' counts and shares take in part of that weight."], "values": {"filled_shells": {"Ti 3d": {"electrons_per_atom": 3.0, "centre_eV": -2.14, "lower_mark_eV": -5.8, "upper_mark_eV": -0.4}, "Si 3p": {"electrons_per_atom": 3.1, "centre_eV": -3.56, "lower_mark_eV": -6.8, "upper_mark_eV": -1.9}, "P 3p": {"electrons_per_atom": 3.8, "centre_eV": -4.0, "lower_mark_eV": -5.7, "upper_mark_eV": -2.3}}, "states_at_the_fermi_level_per_eV_per_atom": 0.31, "mean_states_per_eV_per_atom_in_ranges_from_the_fermi_level": {"−1.5 to 0 eV": 0.59, "−0.3 to 0 eV": 0.33, "0 to 0.3 eV": 0.47, "0 to 1.5 eV": 0.78}, "shares_at_the_fermi_level_percent": {"Ti 3d": 87, "Si 3p": 3, "P 3p": 3, "the rest": 6}, "states_at_the_fermi_level_per_eV_per_atom_of_its_element": {"Ti 3d": 0.49, "Si 3p": 0.043, "P 3p": 0.042}}, "structure": {"cell": {"a": 12.469, "b": 6.605, "c": 6.531}, "sites": [["Ti", "4a", 0, 0, 0], ["Ti", "16g", 0.1393, 0.165, 0.3359], ["Si", "8f", 0, 0.1291, 0.6277], ["P", "8d", 0.201, 0, 0]], "relaxed_in": "r²SCAN", "starting_structure": "a guess, made by putting other elements into another crystal's structure, and relaxing or resizing it with learned potentials"}, "ground_state": {"method": "r²SCAN", "program": "our DFT code", "energy_above_hull_meV_per_atom": 0, "magnetic_order": "none"}, "notes_on_the_results": {"notes": ["Within 1.5 eV of the Fermi level the density of states, per eV and atom and averaged over about 0.1 eV, is highest (1.13) at the upper end of that range. Within 1.5 eV of the Fermi level it is lowest (0.25) at the lower end of that range."]}, "run_times": {"this_property": ["Our DFT code, r²SCAN single point with density of states (18 atoms, 6×6×6 k-mesh, 1,210-point k-mesh for the density of states): 39 s on 16 vCPUs (AMD EPYC)."]}}